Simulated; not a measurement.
{"property": "nucleation of a metal on a surface: a small cluster, flat against heaped", "metal": "Pt", "atoms": 3, "substrate": "monolayer MoTe₂", "series": ["Pt clusters on monolayer MoTe₂, by the number of atoms", "Clusters of 3 atoms on monolayer MoTe₂, by the metal", "Clusters of 3 Pt atoms, by the substrate"], "slab": "It's one free-standing layer. Its cell has 48 atoms.", "method": "Plane-wave PAW DFT, with a dipole correction, a 2×2 k-mesh and 0.03 eV of Gaussian smearing, from which the energies are extrapolated to none. r²SCAN+rVV10 (cutoff 570 eV) chose the structures. PBEsol (420 eV) and rev-vdW-DF2 (420 eV) relaxed those again wherever they give a value, with no wider search. Each of these has its own lattice constant. In the DFT code each final energy had a search for lower electronic states with collinear spins, which doesn't try every magnetic order. There is no spin–orbit, zero-point or thermal term, and no vibrations were calculated. The free atom is in each method's lowest state, which needn't be the real atom's.", "search": "The learned potentials PET-MAD-S v1.6.0 and PET-OMat-S v1.0.0 (with D3) and a third one relaxed 370 random, grown and altered starts, and any that split or came within 4.3 Å of its periodic image was dropped. r²SCAN+rVV10 at 450 eV on a 1×1 k-mesh shifted off Γ began to relax 17 of their low structures, and went on with 6, of which 3 had the full settings. A potential also chose some of the relaxations' steps, but every structure here ends on DFT's own forces (at most 0.06 eV/Å, or 0.08 in the other relaxed methods).", "definitions": "A cluster is heaped if an atom sits on top of others, or stands over 1.2 Å above one and clearly further from the slab, so an upright one counts. Any other is called flat, and can be tilted, puckered or even three-dimensional. Either may be a saddle. One under which a bond of the slab has parted counts apart, as reacted. Reactions, alloying and defects weren't searched for. But for their difference, the energies are of the lower of flat and heaped, and a positive binding is a gain.", "known_errors": "This method missed our own marks against measurements. In r²SCAN+rVV10, dimers' binding on metals had a median error of 47% (0.09 eV; always guessing the measured median gives 34%), too strong in 6 of 14, with the right sign in 10 of 11 changes over 0.1 eV. Lone atoms' binding, nearly all on metals, had a median error of 26% (0.53 eV; always guessing the measured median gives 15%), too strong in 21 of 26, with the right sign in 48 of 62 changes over 0.1 eV. Whether the flat cluster of six is the lower gave the observed wetting in 50 of 59 pairs, and wrongly said 'wets' in 9 and 'does not wet' in 0, while guessing that metals alone are wetted gets 50. No nitride, silica or passivated face was among these. A search of twice the effort from another seed, on 25 random pairs of this sort, ended over 0.1 eV lower for 8 of 129 structures and as much higher for 1 (by at most 1.2 eV, or 11% of that one's binding against free atoms). It found 6 forms that the first hadn't, and missed 3. With a denser mesh (and a metal one layer thicker) or a wider sheet, the binding per atom of 12 clusters of four against free atoms moved by at most 0.09 eV (2%). Heaped less flat moved by at most 0.11 eV (10% of its mean size), but for one case whose new search missed the lowest heap, by 2.0 eV.", "doubts": ["Some of these results are doubtful; see the notes after them."], "energies_eV": {"heaped less flat, for the whole cluster (positive if flat is lower)": {"r²SCAN+rVV10": 0.05, "PBEsol": 0.2, "rev-vdW-DF2": 0.01}, "binding per atom, against lone adatoms": {"r²SCAN+rVV10": 0.25, "PBEsol": 0.31, "rev-vdW-DF2": 0.29}, "binding of the last atom, against a lone adatom": {"r²SCAN+rVV10": 0.8, "PBEsol": 0.92, "rev-vdW-DF2": 0.89}, "energy per atom over the bulk metal": {"r²SCAN+rVV10": 2.24, "PBEsol": 2.11, "rev-vdW-DF2": 2.1}, "binding per atom, against free atoms": {"r²SCAN+rVV10": 3.87, "PBEsol": 4.3, "rev-vdW-DF2": 3.8}}, "agreement_on_the_sign": {"heaped less flat, for the whole cluster (positive if flat is lower)": "too close to tell, as a value is within 0.05 eV of zero", "binding per atom, against lone adatoms": "all 3 methods agree"}, "structures_in_r²SCAN+rVV10": {"surface_cell_ang": [[14.16, 0.0], [7.08, 12.26]], "flat": {"shape": "planar", "raised_atoms": 0, "distances_between_neighbours_ang": [2.76, 2.76, 2.86], "each_atom's_nearest_in_the_slab_ang": ["Te 2.52, Te 2.60, Te 2.65", "Te 2.52, Te 2.60, Te 2.65", "Te 2.52, Te 2.83, Te 2.84"], "heights_over_the_clean_slab's_highest_atom_but_H_ang": [1.29, 1.29, 1.6], "largest_move_of_a_slab_atom_but_H_ang": 0.54, "bader_charge_e": -1.13, "atoms'_Hirshfeld_moments_muB": [0.0, 0.0, 0.0], "moment_of_the_cell_muB": 0.0, "highest_filled_and_lowest_empty_level_on_the_mesh_from_the_vacuum_eV": [-4.69, -4.19], "binding_within_the_cluster_lifted_off_and_frozen_eV": 5.9, "binding_of_that_frozen_cluster_to_the_slab_eV": 5.71, "distance_to_its_periodic_image_ang": 11.3, "atoms_from_its_middle_ang": ["Pt -0.04 1.63 -0.11", "Pt 1.39 -0.85 -0.10", "Pt -1.35 -0.78 0.21"], "nearest_slab_atoms_ang": ["Te -0.18 -0.11 -1.93", "Te 1.77 3.07 -1.29", "Te 3.55 -0.01 -1.29", "Te -1.92 3.06 -1.29", "Te 1.69 -3.20 -1.29", "Te -3.61 -0.08 -1.36", "Te -1.87 -3.09 -1.36", "Mo -0.09 2.18 -3.22", "Mo 1.85 -1.17 -3.22"]}, "heaped": {"shape": "planar", "raised_atoms": 1, "distances_between_neighbours_ang": [2.5, 2.5, 3.21], "each_atom's_nearest_in_the_slab_ang": ["Te 2.50, Te 2.59, Te 2.61", "Te 2.50, Te 2.59, Te 2.61", "Te 3.69"], "heights_over_the_clean_slab's_highest_atom_but_H_ang": [1.32, 1.32, 3.22], "largest_move_of_a_slab_atom_but_H_ang": 0.26, "bader_charge_e": -1.0, "atoms'_Hirshfeld_moments_muB": [0.0, 0.0, 0.0], "moment_of_the_cell_muB": 0.0, "highest_filled_and_lowest_empty_level_on_the_mesh_from_the_vacuum_eV": [-4.85, -4.49], "binding_within_the_cluster_lifted_off_and_frozen_eV": 6.26, "binding_of_that_frozen_cluster_to_the_slab_eV": 5.3, "distance_to_its_periodic_image_ang": 10.9, "atoms_from_its_middle_ang": ["Pt -0.86 1.36 -0.63", "Pt 0.74 -1.42 -0.63", "Pt 0.12 0.07 1.27"], "nearest_slab_atoms_ang": ["Te -1.04 -0.60 -2.18", "Te 0.98 2.65 -1.92", "Te 2.78 -0.48 -1.92", "Te -2.81 2.61 -1.83", "Te 0.85 -3.74 -1.83", "Mo 0.95 -1.62 -3.67", "Mo -0.93 1.63 -3.67"]}}, "lone_adatom": {"binding_against_the_free_atom_eV": {"r²SCAN+rVV10": 3.61, "PBEsol": 4.0, "rev-vdW-DF2": 3.51}, "in_r²SCAN+rVV10": {"each_atom's_nearest_in_the_slab_ang": ["Te 2.52, Te 2.52, Te 2.52, Mo 2.83"], "heights_over_the_clean_slab's_highest_atom_but_H_ang": [1.17], "largest_move_of_a_slab_atom_but_H_ang": 0.24, "bader_charge_e": -0.49, "atoms'_Hirshfeld_moments_muB": [0.0], "moment_of_the_cell_muB": 0.0, "highest_filled_and_lowest_empty_level_on_the_mesh_from_the_vacuum_eV": [-5.09, -3.74]}}, "free_atom's_unpaired_electrons": {"r²SCAN+rVV10": 2.0, "PBEsol": 2.0, "rev-vdW-DF2": 2.0, "HSE06+D3(BJ)": 2.0}, "bulk_metal_cohesive_energy_eV": {"r²SCAN+rVV10": 6.11, "PBEsol": 6.41, "rev-vdW-DF2": 5.9}, "clean_slab_in_r²SCAN+rVV10": {"band_edges_from_the_vacuum_on_a_3x3_mesh_through_Gamma_eV": [-5.07, -3.9]}, "other_runs": "Those of the lone adatom, the clean slab and the other references are in this pair's record of two atoms, and each smaller cluster's in its own.", "notes_on_the_results": {"doubts": ["The program questioned the state or energy of the free atom in PBEsol (fractionally_occupied_shell) and the free atom in rev-vdW-DF2 (fractionally_occupied_shell)."]}, "run_times": ["relaxations with a learned potential, and not DFT, 4 runs (51 atoms): 1 to 13 s each on one shared H100.", "search for a cluster's structures on the learned potential PET-MAD-S v1.6.0 (51 atoms): 194 s on 8 vCPUs (AMD EPYC).", "search for a cluster's structures on the learned potential PET-OMat-S v1.0.0 (51 atoms): 277 s on 8 vCPUs (AMD EPYC).", "r²SCAN+rVV10 points of a first look at a cluster, in the DFT code, 6 runs (51 atoms): 106 to 301 s each on 8 vCPUs (AMD EPYC, AMD EPYC 9755, Intel Xeon).", "r²SCAN+rVV10 points of a first look at a cluster (first steps chosen on PET-MAD-S v1.6.0, corrected to them), in the DFT code, 6 runs (51 atoms): 144 to 320 s each on 8 vCPUs (AMD EPYC, AMD EPYC 9755, Intel Xeon).", "r²SCAN+rVV10 points of a first look at a cluster (first steps chosen on PET-OMat-S v1.0.0, corrected to them), in the DFT code, 5 runs (51 atoms): 140 to 359 s each on 8 vCPUs (AMD EPYC, AMD EPYC 9755, Intel Xeon).", "r²SCAN+rVV10 points that relax a cluster (first steps chosen on PET-MAD-S v1.6.0, corrected to them), in the DFT code, 3 runs (51 atoms): 34 to 137 s each on 8 vCPUs (AMD EPYC, Intel Xeon).", "r²SCAN+rVV10 points that relax a cluster, in the DFT code, 2 runs (51 atoms): 35 to 62 s each on 8 vCPUs (AMD EPYC).", "r²SCAN+rVV10 points that relax a cluster (first steps chosen on PET-OMat-S v1.0.0, corrected to them), in the DFT code (51 atoms): 116 s on 8 vCPUs (Intel Xeon).", "r²SCAN+rVV10 points that relax a cluster, with the search for lower states (first steps chosen on PET-MAD-S v1.6.0, corrected to them), in the DFT code, 3 runs (51 atoms): 677 to 975 s each on 16 vCPUs (AMD EPYC, Intel Xeon).", "PBEsol points that relax a cluster, with the search for lower states (first steps chosen on PET-MAD-S v1.6.0, corrected to them), in the DFT code, 2 runs (51 atoms): 307 to 334 s each on 16 vCPUs (AMD EPYC, Intel Xeon).", "rev-vdW-DF2 points that relax a cluster, with the search for lower states (first steps chosen on PET-MAD-S v1.6.0, corrected to them), in the DFT code, 2 runs (51 atoms): 307 to 441 s each on 16 vCPUs (Intel Xeon).", "r²SCAN+rVV10 single points of a cluster lifted off its slab, with the search for lower states, in the DFT code, 2 runs (3 atoms): 249 to 486 s each on 8 vCPUs (AMD EPYC, Intel Xeon)."]}